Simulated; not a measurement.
{"material": "P6₃/mcm Ti₅Si₃(10-10) on P-31m CdAs₂O₆(10-10)", "family": "metals on semiconductors and insulators", "design": {"substrate": "CdAs2O6", "film": "Ti5Si3", "fit": 1}, "method": "One abrupt interface between two stoichiometric slabs in vacuum, at 0 K, with the film strained to the substrate. Indices are on the axes of each space group's standard setting. Each crystal was relaxed beforehand in r²SCAN+rVV10 in VASP. The learned potential PET-MAD ranked its faces and endings, and with D3 chose the arrangement, and but for magnetic metals and some other magnets set the film's thinning and inner displacements and each slab's far face, which DFT holds as they are. r²SCAN+rVV10 in our DFT code (PAW, 480 eV, dipole correction) relaxed up to 6 Å on each side of the interface, and the same atoms of each slab alone, for up to three pairs of endings. The values are those of the pair with the highest work of separation less the cost of its two cuts, which is the potential's less what the bare slabs gain in DFT. Band edges are those of the unstrained bulk crystals in HSE06, plus any spin–orbit shift from r²SCAN in VASP, lined up by the atoms' potentials in each slab's middle, and followed to the interface along any field there.", "check_against_measurements": {"summary": "The barriers were compared with published measurements on 249 pairs, whatever face was measured and with a pair's two barriers related by its measured gap, and were 0.45 eV off for electrons and 0.53 for holes (root mean square), with the largest misses on wide gaps. Their differences between two substrates under one metal beat predicting none, though for electrons only narrowly without the gaps of over 5 eV, but those between two metals on one substrate didn't: they were 0.44 eV off against 0.38, though 70% of those measured at 0.2 eV or more had the right sign. The works were compared with those of 62 pairs, mostly from liquid drops on ceramics or glass and then raised by 28% (the median by which the solid metals' calculated surface energies exceed their liquids' measured surface tensions), and were 0.76 J/m² too high on average, most of all on nitrides, SiC and diamond, and their differences were worse than predicting none (1.04 against 0.54 J/m²). The dipole is unchecked. Where two metals' barriers were calculated to differ by 0.65 eV or more, the measured difference was typically a third of that, so a ranking of metals is the calculation's, and may not hold in real contacts. The 25 electron barriers that were calculated at 0.6 eV or less, with 1.5 eV or more for holes, were 0.5 eV too low on average. About a fifth of the library was added after this comparison: most of its magnets, ordered alloys and semimetals, every crystal of over 24 atoms, and those with Pr, Nd or a noble gas. Eleven electron barriers with those metals, seven of them Cr's, were then 0.77 eV off, or 0.43 without Cr on BN, which was 2.2 eV too low. Three more were stopped unfinished.", "properties": {"electron barrier": {"bar": "missed, with an error in a change of substrate of 0.63 eV, against a bar of 0.40 and 1.31 for predicting no change", "least_change_taken_as_resolved": "0.65 eV"}, "hole barrier": {"bar": "missed, with an error in a change of substrate of 0.80 eV, against a bar of 0.40 and 1.71 for predicting no change", "least_change_taken_as_resolved": "0.8 eV"}}, "failed": {"a barrier's change between two metals on one substrate": "an error of 0.44 eV, against a bar of 0.40 and 0.38 for predicting no change", "work of separation": "an error in a change of 1.04 J/m², against a bar of 0.45 and 0.54 for predicting no change"}}, "known_limit": "Against measurements of liquid metals on crystals with a gap, this method's works of separation did worse than predicting no change. They are those of ideal, clean faces, and can be many times the measured ones, above all on diamond, SiC and nitrides.", "warnings": ["Nothing tests how far the two crystals would react in time, or whether this interface could be grown. Other faces, endings or oxygen contents can give very different values."], "caution": "Some of these results are doubtful; see the notes after them.", "substrate": {"formula": "CdAs2O6", "space_group": "P-31m", "lattice_lengths_A": [4.844, 4.844, 4.877], "face": "(10-10)", "cells_in_the_ending": 1, "outer_planes_before_relaxing": "AsO₂, CdO₂ at 1.6 Å, AsO₂ at 3.1 Å", "on_the_relaxed_bare_face": "each element's outermost atom lies at a depth of 0.0 Å for O, 1.1 Å for As and 2.1 Å for Cd", "hse06_gap_eV": 4.22, "r2scan_rvv10_gap_without_spin_orbit_coupling_eV": 3.05, "spin_orbit_coupling_included": true, "bare_ionisation_energy_eV": 10.29, "bare_electron_affinity_eV": 6.07}, "film": {"formula": "Ti5Si3", "space_group": "P6_3/mcm", "lattice_lengths_A": [7.44, 7.44, 5.104], "face": "(10-10)", "cells_in_the_ending": 1, "outer_planes_before_relaxing": "Ti₂, Ti₂ at 0.5 Å, Si₂ at 0.9 Å, Si₂ at 2.3 Å", "on_the_relaxed_bare_face": "each element's outermost atom lies at a depth of 0.0 Å for Ti and 0.8 Å for Si", "note": "The lattice lengths are the unstrained crystal's, and the bare levels the strained film's.", "bare_work_function_eV": 4.08}, "fit": "2 cells of Ti₅Si₃(10-10) on 3 of CdAs₂O₆(10-10), with [0001] along [0001], in 70.9 Å² and 199 atoms; the film is strained by −2.3% and −4.4% in the plane and +2.0% along its normal", "values": {"electron_barrier_eV": 0.25, "hole_barrier_eV": 3.97, "work_of_separation_J_per_m2": 5.19, "shortest_distance_across_A": 1.95, "interface_dipole_eV": -2.23}, "standard_errors": {"electron_barrier_eV": 0.2, "hole_barrier_eV": 0.2, "interface_dipole_eV": 0.2}, "definitions": {"electron_barrier_eV": "The substrate's conduction edge less the Fermi level.", "hole_barrier_eV": "The Fermi level less the substrate's valence edge.", "work_of_separation_J_per_m2": "The energy to part the interface into two relaxed slabs, with the film still strained.", "shortest_distance_across_A": "The shortest distance between an atom of the substrate and one of the film.", "interface_dipole_eV": "How far joining raises the film's levels against the substrate's, from where a common vacuum level puts them.", "standard_errors": "Rough allowances for tied endings, a field in a slab, charge in r²SCAN's bands or a semimetal's gap on the k-mesh. They aren't statistical, and leave out the method's own error."}, "search": ["the learned potential PET-MAD, with D3's dispersion, relaxed 30 placings of 3 pairs of endings, and has a work of separation of 5.11 J/m² for this one", "CdAs₂O₆ ends, before relaxing and in one cell of its face, in AsO₂, CdO₂ at 1.6 Å, AsO₂ at 3.1 Å", "Ti₅Si₃ ends, before relaxing and in one cell of its face, in Ti₂, Ti₂ at 0.5 Å, Si₂ at 0.9 Å, Si₂ at 2.3 Å"], "other_endings": ["in the same DFT with Ti₅Si₃ ending in Si₂, Ti₂ at 0.4 Å, Ti₂ at 0.9 Å, Ti₂Si₂ at 2.5 Å, which ranks 1.49 J/m² behind: electron barrier 0.16 eV, hole barrier 4.06 eV, dipole −1.58 eV and work of separation 3.53 J/m², with a bare work function of 4.65 eV for Ti₅Si₃ and Si–O nearest across (its joined cell's furthest atom, of O, moved 1.68 Å; less sure, for charge in r²SCAN's own bands, a rearranged joined cell, a rearranged bare slab and the start of a reaction or of mixing)", "in the same DFT with Ti₅Si₃ ending in Ti₂Si₂, Ti₂ at 1.6 Å, Ti₂ at 2.1 Å, Si₂ at 2.5 Å, which ranks 1.76 J/m² behind: electron barrier 0.10 eV, hole barrier 4.12 eV, dipole −2.23 eV and work of separation 3.44 J/m², with a bare work function of 3.93 eV for Ti₅Si₃ and Si–O nearest across (its joined cell's furthest atom, of O, moved 2.36 Å; less sure, for charge in r²SCAN's own bands, a rearranged joined cell, a rearranged bare slab and the start of a reaction or of mixing)"], "bonding": "shortest distance across 1.95 Å (Ti–O, the film's atom first); contacts within 1.17 times their covalent radii and 0.7 Å of both atoms' shortest: Ti–O 18.3 per nm² at 1.95–2.10 Å, Ti–As 1.4 per nm² at 2.47 Å", "structure": {"cell_A": [[0.0, 4.877, 0.0], [-14.533, 0.0, 0.0], [0.0, 0.0, 48.0]], "symbols": "O O As Cd O O As O O O O As Cd O O As O O O O As Cd O O As O O O O As Cd O O As O O O O As Cd O O As O O O O As Cd O O As O O O O As Cd O O As O O O O As Cd O O As O O O O As Cd O O As O O O O As Cd O O As O O O O As Cd O O As O O O O As Cd O O As O O O O As Cd O O As O O O O As Cd O O As O O O O As Cd O O As O O Ti Ti Si Si Ti Ti Ti Ti Si Si Si Si Ti Ti Ti Ti Ti Ti Si Si Ti Ti Ti Ti Si Si Si Si Ti Ti Ti Ti Ti Ti Si Si Ti Ti Ti Ti Si Si Si Si Ti Ti Ti Ti Ti Ti Si Si Ti Ti Ti Ti Si Si Si Si Ti Ti Ti Ti", "substrate_atoms": 135, "positions_from_the_learned_potential_A": [[-6.09, 1.44, 7.21], [-8.43, 3.41, 7.2], [-7.26, 2.43, 7.82], [-4.85, 4.88, 8.82], [-6.57, 3.44, 9.14], [-7.97, 1.44, 9.14], [-7.27, 2.44, 10.55], [-8.77, 3.47, 10.66], [-5.76, 1.4, 10.66], [-8.17, 1.42, 11.75], [-6.36, 3.46, 11.75], [-9.69, 2.44, 11.89], [-7.27, 0.0, 13.29], [-9.09, 3.46, 13.29], [-5.45, 1.42, 13.29], [-4.84, 2.44, 14.69], [-6.36, 3.46, 14.86], [-8.18, 1.42, 14.86], [-5.75, 1.42, 15.91], [-8.78, 3.46, 15.91], [-7.27, 2.44, 16.08], [-4.84, 0.0, 17.48], [-6.66, 3.46, 17.48], [-7.87, 1.42, 17.48], [-7.27, 2.44, 18.88], [-8.78, 3.46, 19.06], [-5.75, 1.42, 19.06], [-8.18, 1.42, 20.1], [-6.36, 3.46, 20.1], [-9.69, 2.44, 20.28], [-7.27, 0.0, 21.68], [-9.09, 3.46, 21.68], [-5.45, 1.42, 21.68], [-4.83, 2.43, 23.05], [-6.32, 3.49, 23.26], [-8.18, 1.44, 23.27], [-5.79, 1.45, 24.34], [-8.77, 3.54, 24.23], [-7.28, 2.5, 24.43], [-9.81, 0.03, 25.67], [-6.58, 3.54, 25.88], [-8.04, 1.65, 25.89], [-7.57, 2.79, 27.2], [-8.75, 4.07, 27.33], [-5.2, 2.35, 28.55], [-1.24, 1.44, 7.21], [-3.59, 3.41, 7.2], [-2.42, 2.43, 7.82], [-0.0, 4.88, 8.82], [-1.72, 3.44, 9.14], [-3.12, 1.44, 9.14], [-2.42, 2.44, 10.55], [-3.93, 3.47, 10.66], [-0.92, 1.4, 10.66], [-3.33, 1.42, 11.75], [-1.51, 3.46, 11.75], [-4.84, 2.44, 11.89], [-2.42, 0.0, 13.29], [-4.24, 3.46, 13.29], [-0.6, 1.42, 13.29], [-0.0, 2.44, 14.69], [-1.51, 3.46, 14.86], [-3.33, 1.42, 14.86], [-0.91, 1.42, 15.91], [-3.93, 3.46, 15.91], [-2.42, 2.44, 16.08], [-0.0, 0.0, 17.48], [-1.82, 3.46, 17.48], [-3.02, 1.42, 17.48], [-2.42, 2.44, 18.88], [-3.93, 3.46, 19.06], [-0.91, 1.42, 19.06], [-3.33, 1.42, 20.1], [-1.51, 3.46, 20.1], [-4.84, 2.44, 20.28], [-2.42, 0.0, 21.68], [-4.24, 3.46, 21.68], [-0.6, 1.42, 21.68], [-0.0, 2.43, 23.05], [-1.52, 3.43, 23.28], [-3.35, 1.36, 23.27], [-0.89, 1.36, 24.3], [-3.91, 3.39, 24.35], [-2.39, 2.37, 24.47], [-4.8, 4.87, 25.72], [-1.76, 3.32, 25.93], [-3.03, 1.29, 25.87], [-2.41, 2.29, 27.3], [-3.5, 4.84, 28.47], [-1.0, 1.21, 27.77], [-10.93, 1.44, 7.21], [-13.27, 3.41, 7.2], [-12.11, 2.43, 7.82], [-9.69, 4.88, 8.82], [-11.41, 3.44, 9.14], [-12.81, 1.44, 9.14], [-12.11, 2.44, 10.55], [-13.62, 3.47, 10.66], [-10.61, 1.4, 10.66], [-13.02, 1.42, 11.75], [-11.2, 3.46, 11.75], [-0.0, 2.44, 11.89], [-12.11, 0.0, 13.29], [-13.93, 3.46, 13.29], [-10.29, 1.42, 13.29], [-9.69, 2.44, 14.69], [-11.2, 3.46, 14.86], [-13.02, 1.42, 14.86], [-10.6, 1.42, 15.91], [-13.62, 3.46, 15.91], [-12.11, 2.44, 16.08], [-9.69, 0.0, 17.48], [-11.51, 3.46, 17.48], [-12.71, 1.42, 17.48], [-12.11, 2.44, 18.88], [-13.62, 3.46, 19.06], [-10.6, 1.42, 19.06], [-13.02, 1.42, 20.1], [-11.2, 3.46, 20.1], [-14.53, 2.44, 20.28], [-12.11, 0.0, 21.68], [-13.93, 3.46, 21.68], [-10.29, 1.42, 21.68], [-9.69, 2.46, 23.04], [-11.21, 3.49, 23.28], [-13.01, 1.41, 23.26], [-10.61, 1.46, 24.3], [-13.65, 3.44, 24.33], [-12.14, 2.45, 24.46], [-0.02, 4.84, 25.9], [-11.52, 3.43, 25.9], [-12.71, 1.36, 25.9], [-12.24, 2.47, 27.27], [-13.72, 3.35, 27.53], [-10.86, 0.01, 28.44], [-6.25, 4.85, 40.63], [-2.44, 2.41, 40.63], [-3.62, 4.85, 40.8], [-5.06, 2.42, 40.8], [-1.65, 4.85, 39.16], [-7.03, 2.41, 39.16], [-4.34, 1.19, 38.61], [-4.34, 3.63, 38.61], [-2.11, 2.41, 38.16], [-6.57, 4.85, 38.16], [-2.93, 4.86, 36.8], [-5.76, 2.41, 36.8], [-0.71, 1.19, 36.36], [-0.71, 3.63, 36.36], [-3.41, 2.42, 35.86], [-5.27, 4.85, 35.86], [-2.61, 4.86, 34.23], [-6.07, 2.41, 34.24], [-7.23, 4.84, 34.22], [-1.45, 2.42, 34.23], [-5.26, 4.85, 32.62], [-3.43, 2.41, 32.67], [-7.97, 1.18, 32.07], [-8.0, 3.61, 32.08], [-5.73, 2.42, 31.73], [-2.94, 4.85, 31.69], [-6.59, 4.76, 30.29], [-2.16, 2.44, 30.38], [-4.33, 1.16, 29.87], [-4.34, 3.61, 29.78], [-6.89, 2.29, 29.5], [-1.72, 0.04, 29.36], [-13.52, 4.85, 40.63], [-9.7, 2.41, 40.63], [-10.88, 4.85, 40.8], [-12.33, 2.42, 40.8], [-8.91, 4.85, 39.16], [-14.3, 2.41, 39.16], [-11.61, 1.19, 38.61], [-11.61, 3.63, 38.61], [-9.38, 2.41, 38.16], [-13.84, 4.85, 38.16], [-10.19, 4.86, 36.8], [-13.02, 2.41, 36.8], [-7.97, 1.19, 36.36], [-7.97, 3.63, 36.36], [-10.68, 2.42, 35.86], [-12.53, 4.85, 35.86], [-9.92, 4.85, 34.2], [-13.3, 2.42, 34.19], [-14.47, 4.86, 34.22], [-8.75, 2.4, 34.22], [-12.54, 0.0, 32.57], [-10.7, 2.43, 32.57], [-0.7, 1.21, 32.08], [-0.7, 3.66, 32.07], [-13.03, 2.44, 31.57], [-10.21, 0.0, 31.62], [-13.84, 0.03, 30.26], [-9.38, 2.39, 30.24], [-11.63, 1.25, 29.72], [-11.59, 3.71, 29.82], [-14.41, 2.46, 29.22], [-8.99, 4.79, 29.2]], "relaxed_positions_A": [[-6.09, 1.44, 7.21], [-8.43, 3.41, 7.2], [-7.26, 2.43, 7.82], [-4.85, 4.88, 8.82], [-6.57, 3.44, 9.14], [-7.97, 1.44, 9.14], [-7.27, 2.44, 10.55], [-8.77, 3.47, 10.66], [-5.76, 1.4, 10.66], [-8.17, 1.42, 11.75], [-6.36, 3.46, 11.75], [-9.69, 2.44, 11.89], [-7.27, 0.0, 13.29], [-9.09, 3.46, 13.29], [-5.45, 1.42, 13.29], [-4.84, 2.44, 14.69], [-6.36, 3.46, 14.86], [-8.18, 1.42, 14.86], [-5.75, 1.42, 15.91], [-8.78, 3.46, 15.91], [-7.27, 2.44, 16.08], [-4.84, 0.0, 17.48], [-6.66, 3.46, 17.48], [-7.87, 1.42, 17.48], [-7.27, 2.44, 18.88], [-8.78, 3.46, 19.06], [-5.75, 1.42, 19.06], [-8.18, 1.42, 20.1], [-6.36, 3.46, 20.1], [-9.69, 2.44, 20.28], [-7.27, 0.0, 21.68], [-9.09, 3.46, 21.68], [-5.45, 1.42, 21.68], [-4.8, 2.41, 23.08], [-6.32, 3.47, 23.24], [-8.18, 1.44, 23.26], [-5.79, 1.42, 24.34], [-8.75, 3.54, 24.22], [-7.24, 2.49, 24.43], [-9.9, 0.01, 25.66], [-6.56, 3.58, 25.87], [-8.04, 1.69, 25.89], [-7.58, 2.88, 27.16], [-8.76, 4.14, 27.28], [-5.35, 2.27, 28.43], [-1.24, 1.44, 7.21], [-3.59, 3.41, 7.2], [-2.42, 2.43, 7.82], [-0.0, 4.88, 8.82], [-1.72, 3.44, 9.14], [-3.12, 1.44, 9.14], [-2.42, 2.44, 10.55], [-3.93, 3.47, 10.66], [-0.92, 1.4, 10.66], [-3.33, 1.42, 11.75], [-1.51, 3.46, 11.75], [-4.84, 2.44, 11.89], [-2.42, 0.0, 13.29], [-4.24, 3.46, 13.29], [-0.6, 1.42, 13.29], [0.0, 2.44, 14.69], [-1.51, 3.46, 14.86], [-3.33, 1.42, 14.86], [-0.91, 1.42, 15.91], [-3.93, 3.46, 15.91], [-2.42, 2.44, 16.08], [0.0, 0.0, 17.48], [-1.82, 3.46, 17.48], [-3.02, 1.42, 17.48], [-2.42, 2.44, 18.88], [-3.93, 3.46, 19.06], [-0.91, 1.42, 19.06], [-3.33, 1.42, 20.1], [-1.51, 3.46, 20.1], [-4.84, 2.44, 20.28], [-2.42, 0.0, 21.68], [-4.24, 3.46, 21.68], [-0.6, 1.42, 21.68], [-0.03, 2.44, 23.07], [-1.54, 3.4, 23.29], [-3.34, 1.38, 23.19], [-0.85, 1.33, 24.25], [-3.91, 3.36, 24.37], [-2.41, 2.27, 24.55], [-4.65, 4.84, 25.95], [-1.69, 3.28, 25.91], [-2.92, 1.14, 25.75], [-2.26, 2.62, 27.58], [-3.74, 4.75, 28.33], [-1.01, 1.22, 27.86], [-10.93, 1.44, 7.21], [-13.27, 3.41, 7.2], [-12.11, 2.43, 7.82], [-9.69, 4.88, 8.82], [-11.41, 3.44, 9.14], [-12.81, 1.44, 9.14], [-12.11, 2.44, 10.55], [-13.62, 3.47, 10.66], [-10.61, 1.4, 10.66], [-13.02, 1.42, 11.75], [-11.2, 3.46, 11.75], [-0.0, 2.44, 11.89], [-12.11, 0.0, 13.29], [-13.93, 3.46, 13.29], [-10.29, 1.42, 13.29], [-9.69, 2.44, 14.69], [-11.2, 3.46, 14.86], [-13.02, 1.42, 14.86], [-10.6, 1.42, 15.91], [-13.62, 3.46, 15.91], [-12.11, 2.44, 16.08], [-9.69, 0.0, 17.48], [-11.51, 3.46, 17.48], [-12.71, 1.42, 17.48], [-12.11, 2.44, 18.88], [-13.62, 3.46, 19.06], [-10.6, 1.42, 19.06], [-13.02, 1.42, 20.1], [-11.2, 3.46, 20.1], [-14.53, 2.44, 20.28], [-12.11, 0.0, 21.68], [-13.93, 3.46, 21.68], [-10.29, 1.42, 21.68], [-9.68, 2.46, 23.06], [-11.19, 3.48, 23.28], [-13.0, 1.43, 23.22], [-10.62, 1.44, 24.27], [-13.64, 3.45, 24.32], [-12.16, 2.43, 24.45], [-0.15, 4.87, 25.93], [-11.51, 3.33, 25.9], [-12.75, 1.31, 25.85], [-12.29, 2.35, 27.28], [-13.63, 3.39, 27.59], [-10.91, -0.03, 28.33], [-6.39, 4.81, 40.61], [-2.57, 2.37, 40.61], [-3.75, 4.81, 40.79], [-5.2, 2.38, 40.79], [-1.78, 4.81, 39.15], [-7.17, 2.37, 39.15], [-4.48, 1.15, 38.6], [-4.48, 3.59, 38.59], [-2.25, 2.37, 38.15], [-6.71, 4.81, 38.15], [-3.06, 4.82, 36.78], [-5.89, 2.37, 36.78], [-0.84, 1.16, 36.35], [-0.84, 3.59, 36.35], [-3.55, 2.38, 35.85], [-5.4, 4.81, 35.85], [-2.75, 4.81, 34.19], [-6.22, 2.36, 34.21], [-7.38, 4.8, 34.21], [-1.57, 2.38, 34.2], [-5.38, 4.81, 32.65], [-3.58, 2.37, 32.69], [-8.12, 1.13, 32.04], [-8.14, 3.57, 32.05], [-5.87, 2.38, 31.69], [-3.07, 4.8, 31.61], [-6.69, 4.74, 30.31], [-2.36, 2.41, 30.41], [-4.47, 1.12, 29.74], [-4.52, 3.56, 29.73], [-7.0, 2.25, 29.48], [-1.91, -0.04, 29.26], [-13.66, 4.81, 40.61], [-9.84, 2.37, 40.61], [-11.02, 4.81, 40.79], [-12.47, 2.38, 40.79], [-9.05, 4.81, 39.15], [-14.44, 2.37, 39.15], [-11.75, 1.15, 38.6], [-11.74, 3.59, 38.59], [-9.51, 2.37, 38.15], [-13.98, 4.81, 38.15], [-10.33, 4.82, 36.78], [-13.16, 2.37, 36.78], [-8.11, 1.16, 36.35], [-8.11, 3.59, 36.35], [-10.82, 2.38, 35.85], [-12.67, 4.81, 35.85], [-10.05, 4.81, 34.17], [-13.44, 2.39, 34.15], [-14.61, 4.83, 34.19], [-8.88, 2.36, 34.2], [-12.66, -0.05, 32.56], [-10.85, 2.37, 32.58], [-0.84, 1.18, 32.01], [-0.82, 3.62, 32.03], [-13.16, 2.39, 31.51], [-10.35, -0.06, 31.57], [-13.94, 0.01, 30.27], [-9.54, 2.36, 30.23], [-11.71, 1.19, 29.62], [-11.74, 3.67, 29.67], [-14.57, 2.42, 29.2], [-9.14, 4.77, 29.2]], "largest_force_eV_per_A": 0.148}, "notes_on_the_results": {"warnings": ["The Fermi level has reached r²SCAN's own conduction band, whose carriers hold it back, so the barriers are less sure. The edges are read just behind the relaxed atoms.", "The joined cell has rearranged, moving an atom of O in CdAs₂O₆ by 1.7 Å, and another search could end elsewhere.", "The crystals have begun to react or mix, and the values include that. These atoms have lost at least half of their shortest bonds to their own crystal, and are bonded to the other: 3 O of CdAs₂O₆ (from As to Ti) and 1 As of CdAs₂O₆ (from O to Ti).", "Alone, the slab of CdAs₂O₆ has rearranged, moving an atom of O by 1.3 Å. Its bare levels are that slab's, and the work is measured against it."]}, "run_times": ["structure search with the learned potential PET-MAD and D3 (199 atoms): 760 s on 16 vCPUs (AMD EPYC).", "r²SCAN+rVV10 potentials and edges of a bulk crystal in our DFT code (9 atoms): 6 s on 16 vCPUs (AMD EPYC).", "HSE06 band edges of a bulk crystal in our DFT code (9 atoms): 12 s on 16 vCPUs (AMD EPYC).", "r²SCAN+rVV10 relaxation of a slab in our DFT code, 8 runs (64 to 199 atoms): 57 to 3,906 s each on 16 vCPUs (AMD EPYC, Intel Xeon).", "r²SCAN+rVV10 single point of a slab in our DFT code, 7 runs (64 to 199 atoms): 47 to 742 s each on 16 vCPUs (AMD EPYC, Intel Xeon)."]}